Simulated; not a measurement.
{"formula": "LiSr2Co2N3", "space_group": "C2/c", "property": "effective masses", "method": {"name": "r²SCAN without spin–orbit coupling or phonons, as the bare bands' conductivity masses, averaged over each edge's carriers at 300 K", "program": "The DFT code and BoltzTraP2 26.3.1"}, "notes": ["A carrier's mass is the harmonic mean over directions.", "The distance to the next band is the least at one k-point, among the states within 0.1 eV of the edge.", "The moments are held in their order, which a real crystal may have lost at 300 K. Another order, even of nearly the same energy, can halve or double a heavy mass.", "Coordinates of k are in the reciprocal axes of the conventional cell.", "The remaining notes are on the crystal's structure and ground state.", "r²SCAN can choose the wrong magnetic order, or give one to a crystal that really has none."], "caution": "Some of these results are doubtful; see the notes after them.", "structure": {"cell": {"a": 6.429, "b": 11.218, "c": 6.564, "beta": 93.79}, "sites": [["Li", "4e", 0, 0.1841, 0.25], ["Sr", "8f", 0.2471, 0.0673, 0.9025], ["Co", "8f", 0.1288, 0.2895, 0.6106], ["N", "4e", 0, 0.5931, 0.25], ["N", "8f", 0.1336, 0.1368, 0.5183]], "relaxed_in": "r²SCAN", "starting_structure": "a guess, made by putting other elements into another crystal's structure, and relaxing or resizing it with learned potentials"}, "values": {"electron_mass_mₑ": 3.3, "electron_masses_by_direction_mₑ": {"at 10° from c": 1.7, "at 10° from the normal to the bc plane": 3.8, "along b": 25}, "electron_density_of_states_mass_mₑ": 7.0, "effective_density_of_conduction_states_at_300_K_per_cm3": 4.6e+20, "conduction_bottom_at": "zone-boundary point k = (0.5, 0.5, −0.5)", "distance_to_the_next_conduction_band_of_its_spin_eV": 0.12, "hole_mass_mₑ": 1.6, "hole_masses_by_direction_mₑ": {"at 3° from [10−1]": 0.61, "along b": 5.6, "along [101]": 23}, "hole_density_of_states_mass_mₑ": 5.1, "effective_density_of_valence_states_at_300_K_per_cm3": 2.9e+20, "valence_top_at": "near k = (0.3, 0, 0.35)", "distance_to_the_next_valence_band_of_its_spin_eV": 0.07}, "ground_state": {"method": "r²SCAN", "program": "dft", "energy_above_hull_meV_per_atom": 0, "magnetic_order": "antiferromagnetic"}, "notes_on_the_results": {"notes": ["HSE06 puts the conduction bottom near k = (0.33, 0, −0.33), so the electrons' masses may differ from these.", "HSE06 puts the valence top at Γ, so the holes' masses may differ from these.", "The gap of these bands, 0.72 eV, is well under HSE06's, 1.91, but HSE06 can overstate the gaps of such compounds, so either may be the nearer.", "The remaining notes are on the crystal's structure and ground state.", "Without a U, the gap in r²SCAN of a compound with moments on an open d shell can be several times too narrow."], "on_the_method": {"known_error": "We have no test on magnets or on bands as narrow as its electrons', whose masses depend strongly on the functional, and whose real carriers often hop as small polarons."}}, "run_times": {"this_property": ["r²SCAN single point with band energies, 6 runs (16 atoms, 180 k-points, spin-polarised): from 15 s (bands at 2 k-points) to 2.5 min (bands at 320 k-points) on 16 vCPUs, summing to 7.2 min.", "BoltzTraP2, band interpolation and Boltzmann transport (16 atoms, 14 bands, 581 irreducible k-points): 14 s on 4 vCPUs (AMD EPYC).", "Together these used 1.9 vCPU-hours."]}}